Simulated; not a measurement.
{"formula": "La3InSi", "space_group": "Fmm2", "property": "magnetic ground state among collinear orders", "method": {"name": "r²SCAN", "program": "dft", "known_error": "On metals with no moment on V to Ni or in an f shell in our tests, it told rightly whether a magnet has a net moment or is an antiferromagnet in 4 of 7, gave moments to 7 of 18 that have no magnetic order, and made weak magnets' moments several times too large. Its competing phases and elements may have used any of our builds. Put on one zero, their energies agreed within 0.13 meV per atom in nine of ten, but about one magnetic run in fifty ended in another state."}, "notes": ["The moments are spins alone, and a site's is that within a sphere whose radius is about 0.4 of its atom's shortest bond.", "A label such as La1 counts that element's sites, in the structure's order.", "The polarisation is averaged over about 0.1 eV.", "r²SCAN can give a metal moments that are too large, or that the real one lacks, and can choose the wrong order."], "caution": "Some of these results are doubtful; see the notes after them.", "values": {"magnetic_order": "ferromagnetic", "kind_of_order_is_decided_in_this_method": true, "net_moment_μB_per_formula_unit": 0.78, "magnetisation_T": 0.059, "site_moments_μB": {"La1": 0.18, "La2": 0.16, "La3": 0.15, "La4": 0.14, "La5": 0.24, "La6": 0.25, "La7": 0.08, "La8": 0.08, "La9": 0.08, "La10": 0.07, "In1": -0.04, "Si1": -0.03, "Si2": -0.06, "Si4": -0.06}, "spin_polarisation_at_fermi_level_percent": 28, "list_of_orders": [{"order": "parallel spins", "energy_meV_per_magnetic_atom": 0}, {"order": "spins opposed in none of the La1–La6 pairs at 6.32 Å and all at 6.36 Å (0.2 μB on only 2/3 of the La)", "energy_meV_per_magnetic_atom": 3.1}, {"order": "spins opposed in half of the La2–La5 pairs at 6.30 Å, half of the La1–La6 pairs at 6.32 Å and none at 6.36 Å (0.2 μB on only 2/3 of the La)", "energy_meV_per_magnetic_atom": 10.2}]}, "structure": {"cell": {"a": 17.436, "b": 17.456, "c": 16.239}, "sites": [["La", "4a", 0, 0, 0], ["La", "4a", 0, 0, 0.2092], ["La", "4a", 0, 0, 0.4921], ["La", "4a", 0, 0, 0.7047], ["La", "8c", 0, 0.164, 0.8514], ["La", "8d", 0.1657, 0, 0.3489], ["La", "16e", 0.115, 0.1846, 0.2083], ["La", "16e", 0.1167, 0.1867, 0.4815], ["La", "16e", 0.18, 0.1191, 0.9844], ["La", "16e", 0.1852, 0.1177, 0.7142], ["In", "8b", 0.25, 0.25, 0.3473], ["In", "8c", 0, 0.1755, 0.6432], ["In", "8d", 0.1742, 0, 0.1449], ["In", "8d", 0.1771, 0, 0.5506], ["Si", "8b", 0.25, 0.25, 0.0977], ["Si", "8c", 0, 0.1196, 0.3478], ["Si", "8c", 0, 0.1805, 0.0463], ["Si", "8d", 0.1173, 0, 0.8502]], "relaxed_in": "r²SCAN", "starting_structure": "a guess, made by putting other elements into another crystal's structure, and relaxing or resizing it with learned potentials"}, "ground_state": {"method": "r²SCAN", "program": "dft", "energy_above_hull_meV_per_atom": 0}, "notes_on_the_results": {"notes": ["By their coarse meshes of k-points, the list's energies can be several meV off.", "This is the lowest state found from 43 collinear starts. The list's distances and energies, per magnetic atom, are from rougher runs with fewer k-points, on the structure relaxed from parallel spins. With the full k-points, and relaxed only where that promised a gain, the best other state lies 5.5 meV per magnetic atom higher. Most of the moment lies outside the spheres of the atoms that count as magnetic, so these energies aren't couplings between those atoms' spins. The list leaves out further states, from +12.0 up. The atoms that count as magnetic here are 1/3 of the La."]}}